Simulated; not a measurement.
{"formula": "K5SrTaP4", "space_group": "Cc", "property": "Bader charges", "method": {"name": "r²SCAN+rVV10, with Bader's analysis of the density", "program": "our DFT code", "known_error": "In our tests on over 100 crystals, our DFT code's and VASP's mean charges of an element differed by 0.01 e in the median, and by about 0.3 e at most, in perchlorates, where our DFT code's match a calculation with all the electrons."}, "notes": ["A Bader charge is not an oxidation state: in a salt it's usually smaller, and in an alloy it also counts how the atoms share the space.", "Our own script averages the atoms' charges, and gives any maximum of the density on a bond between two like atoms of a non-metal or metalloid to those atoms.", "The values leave out spin–orbit coupling.", "The remaining notes are on the crystal's structure and ground state.", "The gap in r²SCAN+rVV10 is typically 20 to 30% too narrow, by our tests."], "values": {"mean_charges_e": {"K": 0.75, "Sr": 1.44, "Ta": 1.54, "P": -1.68}, "mean_basin_volumes_Å3": {"K": 23.1, "Sr": 21.6, "Ta": 16.5, "P": 43.5}}, "structure": {"cell": {"a": 10.016, "b": 17.534, "c": 7.698, "beta": 92.92}, "sites": [["K", "4a", 0, 0.0295, 0], ["K", "4a", 0.0072, 0.3616, 0.3182], ["K", "4a", 0.229, 0.4294, 0.7775], ["K", "4a", 0.291, 0.0688, 0.3408], ["K", "4a", 0.2965, 0.2653, 0.4977], ["Sr", "4a", 0.2033, 0.2353, 0.005], ["Ta", "4a", 0.004, 0.1691, 0.6061], ["P", "4a", -0.0014, 0.2982, 0.7127], ["P", "4a", 0.0156, 0.1731, 0.2959], ["P", "4a", 0.1978, 0.1061, 0.7318], ["P", "4a", 0.3004, 0.3932, 0.1793]], "relaxed_in": "r²SCAN+rVV10", "starting_structure": "a guess, made by putting other elements into another crystal's structure, and relaxing or resizing it with learned potentials"}, "ground_state": {"method": "r²SCAN+rVV10", "program": "our DFT code", "energy_above_hull_meV_per_atom": 0, "magnetic_order": "none"}, "notes_on_the_results": {"notes": ["The basins leave out 3% of the cell, where the density is under 0.001 electrons per bohr³."]}, "run_times": {"this_property": ["Our DFT code, r²SCAN+rVV10 single point with Bader charges (22 atoms, 72 k-points): 57 s on 16 vCPUs (Intel Xeon)."]}}